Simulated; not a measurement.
{"property": "segregation of a dopant, solute or vacancy to a planar fault", "host": "WSi2", "host_structure": "C11b", "fault": "stacking fault on (1 1 0), with a shift of 1/4[1 -1 1]", "guest": "P on a site of Si", "series": ["Guests on sites of Si at the stacking fault on (1 1 0), with a shift of 1/4[1 -1 1] in C11b WSi2"], "definition": "A segregation energy is that of the cell with the guest at a site, less that with it at the reference, 12.5 Å from the fault's middle. A negative one means that the fault binds the guest.", "method": "r²SCAN, with plane waves and PAW, in a fixed periodic cell of 132 sites, in which the faults lie 25 Å apart and the guest 9.0 Å from its images. The learned potential PET-MAD, which knows no charge, relaxed 15 starts, with the guest or its neighbours pushed off each site. r²SCAN relaxed every atom, from each ideal site, keeping each start's symmetry. The plane waves faded out smoothly about a cutoff of 330 eV, with Gaussian smearing of 0.2 eV, and energies are taken to zero width. It was relaxed on 3×3×1 k-points, and its energy is on 8×8×2. The DFT code's search for lower electronic states ran on each final structure, on the coarser mesh, and included magnetic ones. PBEsol and RPBE repeated the main sites as single points on r²SCAN's structures, at 330 and 330 eV. The structures were scaled by 0.999 for PBEsol and 1.011 for RPBE, which brings the pure host to that functional's own volume. There is no spin–orbit coupling, and no vibration or temperature. Neighbours are listed out to 3.15 Å, or to 1.22 times the nearest one's distance if that is more.", "known_errors": "These segregation energies haven't been checked against measurements. Wider or longer cells, or denser k-meshes, moved the energies of ten substitutional solutes in nonmagnetic elemental metals by 0.005 eV (5%) on average, and at most by 0.02. Larger cells weren't tried in compounds. A search with three times the starts and no symmetry changed one of 13 cases drawn at random, none of them an interstitial, by over 0.01 eV. That was Ni in TiN, by 0.06, which can leave its site in several directions. A metal's expansion is an estimate, corrected by the finer mesh's stress and a guessed stiffness, and can differ by 0.05 Å from its relaxed structure's.", "segregation_energy_on_the_site_nearest_the_fault's_middle_eV": {"r2SCAN": 0.22, "PBEsol": 0.2, "RPBE": 0.197}, "agreement": "The methods agree on the sign. They span 0.023, or 11% of their mean size.", "lowest_site_near_the_fault": {"height_ang": -5.65, "segregation_energy_eV": {"r2SCAN": 0.043, "PBEsol": 0.038, "RPBE": 0.032}}, "sites": [{"height_ang": 1.11, "segregation_energy_eV": {"r2SCAN": 0.22, "PBEsol": 0.2, "RPBE": 0.197}, "r2SCAN": {"without_the_guest": {"neighbours_ang": "2 Si at 2.577, 2 W at 2.591, 2 W at 2.609, 1 Si at 2.612, 1 Si at 2.622, 1 Si at 2.634, 1 W at 2.636", "bader_charge_e": -0.04}, "neighbours_ang": "1 W at 2.550, 1 W at 2.565, 2 W at 2.586, 1 W at 2.589, 1 Si at 2.609, 1 Si at 2.620, 1 Si at 2.644, 2 Si at 2.655", "move_off_the_site_ang": 0.02, "bader_charge_e": -0.8, "segregation_on_the_coarser_mesh_eV": 0.233}}, {"height_ang": -3.38, "segregation_energy_eV": {"r2SCAN": 0.06, "PBEsol": 0.05, "RPBE": 0.043}, "r2SCAN": {"without_the_guest": {"neighbours_ang": "1 Si at 2.577, 2 W at 2.603, 3 W at 2.612, 1 Si at 2.612, 1 Si at 2.625, 2 Si at 2.632", "bader_charge_e": -0.04}, "neighbours_ang": "1 W at 2.545, 1 W at 2.558, 1 W at 2.566, 1 W at 2.573, 1 Si at 2.597, 1 W at 2.619, 2 Si at 2.663, 2 Si at 2.673", "move_off_the_site_ang": 0.03, "bader_charge_e": -0.79, "segregation_on_the_coarser_mesh_eV": 0.068}}, {"height_ang": -5.65, "segregation_energy_eV": {"r2SCAN": 0.043, "PBEsol": 0.038, "RPBE": 0.032}, "r2SCAN": {"without_the_guest": {"neighbours_ang": "1 Si at 2.570, 3 W at 2.608, 2 W at 2.617, 4 Si at 2.631", "bader_charge_e": -0.03}, "neighbours_ang": "1 W at 2.554, 3 W at 2.564, 1 Si at 2.586, 1 W at 2.628, 4 Si at 2.674", "move_off_the_site_ang": 0.03, "bader_charge_e": -0.78, "segregation_on_the_coarser_mesh_eV": 0.049}}, {"height_ang": -10.19, "segregation_energy_eV": {"r2SCAN": 0.005}, "r2SCAN": {"without_the_guest": {"neighbours_ang": "1 Si at 2.577, 5 W at 2.612, 4 Si at 2.629", "bader_charge_e": -0.04}, "neighbours_ang": "2 W at 2.560, 2 W at 2.567, 1 Si at 2.594, 1 W at 2.623, 4 Si at 2.671", "move_off_the_site_ang": 0.03, "bader_charge_e": -0.78, "segregation_on_the_coarser_mesh_eV": 0.006}}, {"height_ang": 12.46, "role": "the reference", "stands_at_eV": 0.0, "r2SCAN": {"without_the_guest": {"neighbours_ang": "1 Si at 2.577, 5 W at 2.612, 4 Si at 2.628", "bader_charge_e": -0.04}, "neighbours_ang": "2 W at 2.559, 2 W at 2.566, 1 Si at 2.594, 1 W at 2.623, 4 Si at 2.670", "move_off_the_site_ang": 0.03, "bader_charge_e": -0.79}}], "relaxation_volume_at_the_reference_from_the_cell's_pressure_r2SCAN_ang3": -0.4, "clean_fault_r2SCAN": {"energy_mJ_per_m2": 518, "expansion_along_the_normal_ang": -0.06, "volume_for_each_site_ang3": 13.38}, "perfect_crystal_r2SCAN": {"space_group": "I4/mmm (139)", "unstrained_cell_to_which_the_indices_refer": {"a_ang": 3.211, "b_ang": 3.211, "c_ang": 7.804, "alpha": 90.0, "beta": 90.0, "gamma": 90.0}, "bulk_modulus_at_fixed_shape_and_sites_GPa": 237}, "structures_r2SCAN": {"about": "The atoms are those nearest the guest, in Å from it, with z along the fault's normal.", "cell_ang": [[9.029, 0.0, 0.0], [4.46, 7.85, 0.0], [-2.257, 0.0, 24.918]], "at_a_height_of_1.11_ang": ["P 0.000 0.000 0.000", "W -0.015 1.289 -2.201", "W 2.212 1.299 0.011", "W 0.005 -2.584 0.018", "W -2.243 1.292 0.010", "W -1.119 -0.645 2.244", "Si 2.257 -1.308 0.008", "Si -0.015 -1.320 -2.262", "Si -2.296 -1.311 0.009", "Si 1.132 0.667 2.307", "Si -0.044 2.656 0.008", "Si -2.256 -0.015 -2.235", "Si 2.271 -0.013 -2.232", "Si 1.128 -1.969 2.279", "Si -1.163 1.969 2.282", "Si 2.214 2.620 -2.223", "W -2.241 -2.622 -2.226", "W 2.257 -2.615 -2.222", "W 3.381 -0.646 2.257", "Si -1.103 -3.261 2.274", "Si -3.382 0.660 2.272", "W 1.102 3.272 2.263", "Si -2.302 2.621 -2.219", "Si 3.354 1.962 2.272", "Si -0.017 3.915 -2.229", "Si -4.506 -0.003 0.009", "Si 2.241 3.918 0.008", "Si -3.391 -1.963 2.275", "Si -2.280 3.918 0.008", "Si -0.023 -0.008 4.550"], "at_the_reference": ["P 0.000 0.000 0.000", "W -1.073 -0.625 -2.238", "W -1.073 -0.625 2.239", "W 0.054 -2.566 0.000", "W -2.204 1.314 0.000", "Si -2.242 -1.305 0.000", "W 2.267 1.319 0.000", "Si 0.023 2.670 0.001", "Si 2.333 -1.299 0.000", "Si 1.179 0.686 2.296", "Si 1.179 0.686 -2.296", "Si -1.117 1.987 2.279", "Si -1.118 1.987 -2.278", "Si 1.176 -1.953 -2.278", "Si 1.176 -1.954 2.279", "Si -1.057 -3.241 2.270", "Si -1.057 -3.241 -2.270", "Si -3.340 0.681 2.270", "Si -3.340 0.682 -2.270", "W 1.145 3.290 2.265", "W 1.145 3.290 -2.264", "W 3.426 -0.630 2.265", "W 3.426 -0.630 -2.264", "Si -3.345 -1.947 2.273", "Si -3.345 -1.947 -2.273", "Si -2.200 -3.919 0.000", "Si -4.494 0.023 0.000", "Si 3.399 1.978 2.267", "Si 3.399 1.978 -2.267", "Si 0.024 0.014 -4.541"]}, "run_times": ["r²SCAN relaxation of the perfect crystal, in the DFT code (3 atoms): 45 s on 8 vCPUs (AMD EPYC).", "a search of a boundary's structures on the learned potential PET-MAD (33 atoms): 40 s on 16 vCPUs (Intel Xeon).", "r²SCAN relaxation of a fault, with single points of it and of the perfect crystal, in the DFT code (33 atoms): 418 s on 16 vCPUs (AMD EPYC).", "a search of a guest's sites and forms on the learned potential PET-MAD (132 atoms): 53 s on 16 vCPUs (AMD EPYC).", "r²SCAN runs of the wide cell without a guest, in the DFT code, 2 runs (132 atoms): 88 to 252 s each on 16 vCPUs (AMD EPYC).", "r²SCAN relaxation and single point of a guest at one site, in the DFT code, 5 runs (132 atoms): 511 to 870 s each on 16 vCPUs (AMD EPYC, Intel Xeon 6975P-C).", "PBEsol search for the perfect crystal's volume, in the DFT code (3 atoms): 11 s on 8 vCPUs (AMD EPYC).", "PBEsol single points on r²SCAN's structures, in the DFT code, 4 runs (132 atoms): 277 to 638 s each on 16 vCPUs (AMD EPYC, Intel Xeon).", "RPBE search for the perfect crystal's volume, in the DFT code (3 atoms): 21 s on 8 vCPUs (AMD EPYC).", "RPBE single points on r²SCAN's structures, in the DFT code, 4 runs (132 atoms): 308 to 1,013 s each on 16 vCPUs (AMD EPYC, Intel Xeon, Intel Xeon Platinum 8259CL)."]}